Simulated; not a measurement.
{"series": "Reactions of TaHCp2 in the gas: oxidative addition", "what_changes": "the other molecule", "about": "These values are gathered from the members' own records, and the series may have further members that aren't given here. A pair of members is compared in the methods that have both. The methods disagree on it if two put it in opposite orders, each by more than any stated margin, and it's otherwise too close to tell if one is within that margin. Signs are counted likewise. A percentage is null where the mean size is within the margin. Agreement between methods doesn't show that they're right.", "quantities": [{"quantity": "the reaction's enthalpy at 298 K, in kJ/mol", "methods_and_checks": ["Single points in def2-TZVPD in PySCF, on ωB97X-D3(BJ) structures (or in a few cases ωB97X-V's) that the learned potential OrbMol-v2 proposed, with harmonic thermal terms. Each is one reaction of free molecules in the gas, which was listed by rule, and the pair may react faster in another way. Against measurements on small molecules, ωB97M-V missed three of our five marks. Its reaction enthalpies are off by 7 kJ/mol on average (8%) in 27 cases with no transition metal, which passed, and by 20 (24%) in 14 with one, which missed. Its 16 rates of abstraction are off threefold on average, which passed. Its 12 other rates are off twentyfold, and their changes between like cases by 106%, which missed. The worst are its only two of transition metals: Ti(NMe2)4 with NH3 is ten million times too slow, for no known reason, and Fe(CO)4 with H2, which changes spin, 20,000 times too fast. Its 20 activation energies are off by 7 kJ/mol (42%), which missed. In that order CCSD(T), which lacks that Ti case, is off by 6%, 16%, elevenfold, eightfold and 21%. Four more cases have no calculated rate. Nearly all the rates are of silanes and germanes, and none is of Mo, W, Ru, Rh or Ir, nor of an exchange between centres, a silylation, an addition to an oxo or a transfer of O."], "members": [{"member": "TaHCp2 + CH3CH2I → TaH(C2H5)Cp2I (Cp is cyclopentadienyl, C5H5) (TaHCp2 as a triplet)", "note": "Its own record has doubts.", "ωB97M-V": -190.6, "PW6B95-D3(BJ)": -207.0, "PBE0-D3(BJ)": -191.2, "r²SCAN-D4": -184.6}, {"member": "TaHCp2 + CH3OH → TaH2(CH3O)Cp2 (Cp is cyclopentadienyl, C5H5) (TaHCp2 as a triplet)", "note": "Its own record has doubts.", "ωB97M-V": -135.7, "PW6B95-D3(BJ)": -143.6, "PBE0-D3(BJ)": -130.6, "r²SCAN-D4": -145.4}, {"member": "TaHCp2 + CH4 → TaH2(CH3)Cp2 (Cp is cyclopentadienyl, C5H5) (TaHCp2 as a triplet)", "note": "Its own record has doubts.", "ωB97M-V": -35.9, "PW6B95-D3(BJ)": -40.1, "PBE0-D3(BJ)": -33.7, "r²SCAN-D4": -33.6}, {"member": "TaHCp2 + Cl2 → TaHCp2Cl2 (Cp is cyclopentadienyl, C5H5) (TaHCp2 as a triplet)", "note": "Its own record has doubts.", "ωB97M-V": -449.0, "PW6B95-D3(BJ)": -462.0, "PBE0-D3(BJ)": -447.9, "r²SCAN-D4": -456.7}, {"member": "TaHCp2 + GeH4 → TaH2(GeH3)Cp2 (Cp is cyclopentadienyl, C5H5) (TaHCp2 as a triplet)", "note": "Its own record has doubts.", "ωB97M-V": -154.9, "PW6B95-D3(BJ)": -167.2, "PBE0-D3(BJ)": -163.0, "r²SCAN-D4": -151.5}, {"member": "TaHCp2 + H2 → TaH3Cp2 (Cp is cyclopentadienyl, C5H5) (TaHCp2 as a triplet)", "note": "Its own record has doubts.", "ωB97M-V": -117.4, "PW6B95-D3(BJ)": -121.7, "PBE0-D3(BJ)": -119.4, "r²SCAN-D4": -115.0}, {"member": "TaHCp2 + H2O → TaH2Cp2(OH) (Cp is cyclopentadienyl, C5H5) (TaHCp2 as a triplet)", "note": "Its own record has doubts.", "ωB97M-V": -125.6, "PW6B95-D3(BJ)": -133.4, "PBE0-D3(BJ)": -120.2, "r²SCAN-D4": -134.6}, {"member": "TaHCp2 + H2S → TaH2Cp2(SH) (Cp is cyclopentadienyl, C5H5) (TaHCp2 as a triplet)", "note": "Its own record has doubts.", "ωB97M-V": -162.5, "PW6B95-D3(BJ)": -176.5, "PBE0-D3(BJ)": -169.1, "r²SCAN-D4": -166.2}, {"member": "TaHCp2 + HBr → TaH2Cp2Br (Cp is cyclopentadienyl, C5H5) (TaHCp2 as a triplet)", "note": "Its own record has doubts.", "ωB97M-V": -203.0, "PW6B95-D3(BJ)": -216.1, "PBE0-D3(BJ)": -206.2, "r²SCAN-D4": -203.9}, {"member": "TaHCp2 + HCl → TaH2Cp2Cl (Cp is cyclopentadienyl, C5H5) (TaHCp2 as a triplet)", "note": "Its own record has doubts.", "ωB97M-V": -190.1, "PW6B95-D3(BJ)": -200.4, "PBE0-D3(BJ)": -190.0, "r²SCAN-D4": -192.2}, {"member": "TaHCp2 + HF → TaH2Cp2F (Cp is cyclopentadienyl, C5H5) (TaHCp2 as a triplet)", "note": "Its own record has doubts.", "ωB97M-V": -178.6, "PW6B95-D3(BJ)": -186.2, "PBE0-D3(BJ)": -170.5, "r²SCAN-D4": -189.7}, {"member": "TaHCp2 + HI → TaH2Cp2I (Cp is cyclopentadienyl, C5H5) (TaHCp2 as a triplet)", "note": "Its own record has doubts.", "ωB97M-V": -211.5, "PW6B95-D3(BJ)": -226.6, "PBE0-D3(BJ)": -218.3, "r²SCAN-D4": -210.4}, {"member": "TaHCp2 + N2H4 → TaH(NH2)2Cp2 (Cp is cyclopentadienyl, C5H5) (TaHCp2 as a triplet)", "note": "Its own record has doubts.", "ωB97M-V": -251.2, "PW6B95-D3(BJ)": -262.3, "PBE0-D3(BJ)": -240.6, "r²SCAN-D4": -265.6}, {"member": "TaHCp2 + NH3 → TaH2(NH2)Cp2 (Cp is cyclopentadienyl, C5H5) (TaHCp2 as a triplet)", "note": "Its own record has doubts.", "ωB97M-V": -85.5, "PW6B95-D3(BJ)": -94.6, "PBE0-D3(BJ)": -82.8, "r²SCAN-D4": -89.5}, {"member": "TaHCp2 + PH3 → TaH2(PH2)Cp2 (Cp is cyclopentadienyl, C5H5) (TaHCp2 as a triplet)", "note": "Its own record has doubts.", "ωB97M-V": -133.2, "PW6B95-D3(BJ)": -146.5, "PBE0-D3(BJ)": -143.2, "r²SCAN-D4": -135.3}, {"member": "TaHCp2 + Si2H6 → TaH(SiH3)2Cp2 (Cp is cyclopentadienyl, C5H5) (TaHCp2 as a triplet)", "note": "Its own record has doubts.", "ωB97M-V": -177.9, "PW6B95-D3(BJ)": -194.7, "PBE0-D3(BJ)": -185.0, "r²SCAN-D4": -164.0}, {"member": "TaHCp2 + SiH2Cl2 → TaH(SiH2Cl)Cp2Cl (Cp is cyclopentadienyl, C5H5) (TaHCp2 as a triplet)", "note": "Its own record has doubts.", "ωB97M-V": -160.4, "PW6B95-D3(BJ)": -182.5, "PBE0-D3(BJ)": -171.8, "r²SCAN-D4": -157.2}, {"member": "TaHCp2 + SiH2Cl2 → TaH2(SiHCl2)Cp2 (Cp is cyclopentadienyl, C5H5) (TaHCp2 as a triplet)", "note": "Its own record has doubts.", "ωB97M-V": -189.2, "PW6B95-D3(BJ)": -205.5, "PBE0-D3(BJ)": -200.2, "r²SCAN-D4": -184.3}, {"member": "TaHCp2 + SiH4 → TaH2(SiH3)Cp2 (Cp is cyclopentadienyl, C5H5) (TaHCp2 as a triplet)", "note": "Its own record has doubts.", "ωB97M-V": -143.0, "PW6B95-D3(BJ)": -155.9, "PBE0-D3(BJ)": -154.6, "r²SCAN-D4": -141.5}], "agreement": {"margin": 4.0, "all methods": {"on_each_member's_sign": {"agree": 19, "disagree": 0}, "on_each_pair's_order": {"agree": 156, "disagree": 7, "too_close_to_tell": 8}}, "PW6B95-D3(BJ) against ωB97M-V": {"on_each_member's_sign": {"agree": 19, "disagree": 0}, "on_each_pair's_order": {"agree": 164, "disagree": 0, "too_close_to_tell": 7}, "mean_difference": -12.0, "mean_absolute_difference_as_percent_of_the_mean_size": 6.9, "mean_absolute_difference_in_changes_between_members_as_percent_of_their_mean_size": 6.4}, "PBE0-D3(BJ) against ωB97M-V": {"on_each_member's_sign": {"agree": 19, "disagree": 0}, "on_each_pair's_order": {"agree": 162, "disagree": 0, "too_close_to_tell": 9}, "mean_difference": -2.27, "mean_absolute_difference_as_percent_of_the_mean_size": 3.5, "mean_absolute_difference_in_changes_between_members_as_percent_of_their_mean_size": 10.1}, "r²SCAN-D4 against ωB97M-V": {"on_each_member's_sign": {"agree": 19, "disagree": 0}, "on_each_pair's_order": {"agree": 159, "disagree": 2, "too_close_to_tell": 10}, "mean_difference": -1.37, "mean_absolute_difference_as_percent_of_the_mean_size": 3.1, "mean_absolute_difference_in_changes_between_members_as_percent_of_their_mean_size": 9.8}}}, {"quantity": "the enthalpy of the fastest path's highest saddle over the free reactants at 298 K, in kJ/mol", "methods_and_checks": ["Single points in def2-TZVPD in PySCF, on ωB97X-D3(BJ) structures (or in a few cases ωB97X-V's) that the learned potential OrbMol-v2 proposed, with harmonic thermal terms. Each is one reaction of free molecules in the gas, which was listed by rule, and the pair may react faster in another way. Against measurements on small molecules, ωB97M-V missed three of our five marks. Its reaction enthalpies are off by 7 kJ/mol on average (8%) in 27 cases with no transition metal, which passed, and by 20 (24%) in 14 with one, which missed. Its 16 rates of abstraction are off threefold on average, which passed. Its 12 other rates are off twentyfold, and their changes between like cases by 106%, which missed. The worst are its only two of transition metals: Ti(NMe2)4 with NH3 is ten million times too slow, for no known reason, and Fe(CO)4 with H2, which changes spin, 20,000 times too fast. Its 20 activation energies are off by 7 kJ/mol (42%), which missed. In that order CCSD(T), which lacks that Ti case, is off by 6%, 16%, elevenfold, eightfold and 21%. Four more cases have no calculated rate. Nearly all the rates are of silanes and germanes, and none is of Mo, W, Ru, Rh or Ir, nor of an exchange between centres, a silylation, an addition to an oxo or a transfer of O."], "members": [{"member": "TaHCp2 + CH4 → TaH2(CH3)Cp2 (Cp is cyclopentadienyl, C5H5) (TaHCp2 as a triplet)", "note": "Its own record has doubts.", "ωB97M-V": 32.9, "PW6B95-D3(BJ)": 22.8, "PBE0-D3(BJ)": 24.2, "r²SCAN-D4": 26.9}, {"member": "TaHCp2 + NH3 → TaH2(NH2)Cp2 (Cp is cyclopentadienyl, C5H5) (TaHCp2 as a triplet)", "note": "Its own record has doubts.", "ωB97M-V": 34.0, "PW6B95-D3(BJ)": 20.0, "PBE0-D3(BJ)": 23.3, "r²SCAN-D4": 17.7}, {"member": "TaHCp2 + Si2H6 → TaH(SiH3)2Cp2 (Cp is cyclopentadienyl, C5H5) (TaHCp2 as a triplet)", "note": "Its own record has doubts.", "ωB97M-V": 28.7, "PW6B95-D3(BJ)": 9.8, "PBE0-D3(BJ)": 22.7, "r²SCAN-D4": 28.1}], "agreement": {"margin": 4.0, "all methods": {"on_each_member's_sign": {"agree": 3, "disagree": 0}, "on_each_pair's_order": {"agree": 0, "disagree": 1, "too_close_to_tell": 2}}, "PW6B95-D3(BJ) against ωB97M-V": {"on_each_member's_sign": {"agree": 3, "disagree": 0}, "on_each_pair's_order": {"agree": 2, "disagree": 0, "too_close_to_tell": 1}, "mean_difference": -14.3, "mean_absolute_difference_as_percent_of_the_mean_size": 45.0, "mean_absolute_difference_in_changes_between_members_as_percent_of_their_mean_size": null}, "PBE0-D3(BJ) against ωB97M-V": {"on_each_member's_sign": {"agree": 3, "disagree": 0}, "on_each_pair's_order": {"agree": 0, "disagree": 0, "too_close_to_tell": 3}, "mean_difference": -8.47, "mean_absolute_difference_as_percent_of_the_mean_size": 26.6, "mean_absolute_difference_in_changes_between_members_as_percent_of_their_mean_size": null}, "r²SCAN-D4 against ωB97M-V": {"on_each_member's_sign": {"agree": 3, "disagree": 0}, "on_each_pair's_order": {"agree": 0, "disagree": 1, "too_close_to_tell": 2}, "mean_difference": -7.63, "mean_absolute_difference_as_percent_of_the_mean_size": 24.0, "mean_absolute_difference_in_changes_between_members_as_percent_of_their_mean_size": null}}}]}